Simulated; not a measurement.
{"reaction": "Rh(hfac)(CO)2 + AlCl3 → RhCl(CO)2 + Al(hfac)Cl2", "what": "Exchange of ligands in the gas: hfac on Rh changes places with Cl on the Al of AlCl3.", "abbreviations": {"hfac": "hexafluoroacetylacetonate, C5HO2F6"}, "about": "One reaction of two uncharged molecules in the gas. The first is a precursor for atomic layer or chemical vapour deposition, a fragment of one or the product of its earlier exchanges, and the other a co-reactant, etchant, by-product or radical that it may meet. Such reactions run where doses overlap, and are only analogues of those on a surface. The reaction was listed by rule, so the same pair may react faster in another way, and its molecules may never have been made. Each is taken as a monomer, though some, such as BH3 and many of Al's, dimerise. Formulas show which atoms are joined, and no multiple bonds.", "method": {"program": "PySCF 2.15.1, in Gaussian basis sets with density fitting. Elements beyond Kr have scalar-relativistic core potentials, and lighter ones no relativity.", "search": "The learned potential OrbMol-v2 searched each molecule's shapes, conformers and spins. It sought the path from random guesses with the bonds half made, and by drawing the free molecules together, and followed each saddle down on both sides. Isomers of one complex are taken to interconvert freely.", "structures": "The lowest few forms of each molecule and the lowest path's saddles were relaxed in ωB97X-D3(BJ), in def2-TZVP with def2-SVP on C and H. So were that path's intermediates, and the reactants' complex and the deepest one where the potential binds them by over 34 kJ/mol, in one whole spin. That functional also gave the harmonic vibrations (by finite differences), the dipoles, the Mayer bond orders and the Hirshfeld charges, whose free atoms are spherical, spin-restricted Hartree–Fock ones.", "energies": "Single points on those structures in def2-TZVPD, with no counterpoise correction. ωB97M-V is the main method, and each molecule has the spin that is lowest in it. Open shells are unrestricted, and so is a singlet saddle, pair's complex or molecule with a partly filled d shell, where ωB97X-D3(BJ) finds that lower. Those states were tested for stability only in that functional, from which the others start. The d⁰ molecules of Cr, Ru and Os were tested too, unless a doubt says otherwise, but are taken as open shells only where all four functionals prefer that by 8 kJ/mol or more, since exact exchange favours it. Other singlet molecules are restricted and untested. r²SCAN has no exact exchange, and usually puts barriers too low. Spin–orbit coupling is left out, but for the levels of free O, OH and halogen atoms, which are from separate first-order PBE0 runs in our DFT code.", "thermal_terms": "Ideal gases at 1 bar, of rigid rotors with unscaled harmonic vibrations, each in one conformer. The entropy of modes under about 100 cm⁻¹ is damped by Grimme's formula. All the methods share these terms.", "rates": "Transition-state theory from the free reactants over each saddle, with Eckart's tunnelling. That is in series with their meeting, as hard spheres 5 Å across, and with the products' parting, by detailed balance with such a meeting (or for a single product, with its falling apart at kT/h). They're forward rates, in the limit of high pressure, with any complex in a steady state. An error of 10 kJ/mol changes one eightfold at 300 °C. The shared entropies' error can be tenfold too, and isn't in the spread."}, "known_errors": ["Against measurements on small molecules, ωB97M-V missed three of our five marks. Its reaction enthalpies are off by 7 kJ/mol on average (8%) in 27 cases with no transition metal, which passed, and by 20 (24%) in 14 with one, which missed. Its 16 rates of abstraction are off threefold on average, which passed. Its 12 other rates are off twentyfold, and their changes between like cases by 106%, which missed. The worst are its only two of transition metals: Ti(NMe2)4 with NH3 is ten million times too slow, for no known reason, and Fe(CO)4 with H2, which changes spin, 20,000 times too fast. Its 20 activation energies are off by 7 kJ/mol (42%), which missed. In that order CCSD(T), which lacks that Ti case, is off by 6%, 16%, elevenfold, eightfold and 21%. Four more cases have no calculated rate. Nearly all the rates are of silanes and germanes, and none is of Mo, W, Ru, Rh or Ir, nor of an exchange between centres, a silylation, an addition to an oxo or a transfer of O.", "In 47 random cases with a rate, most of them small, a separate search from other random starts gave one over ten times higher in 1 (2%), by 300,000 times, and over ten times lower in 2.", "DFT refines only the potential's lowest saddle for a stage, unless that fails. "], "molecules": {"Rh(hfac)(CO)2": {"spin": "singlet", "reacting_bonds": ["Rh–O 2.05 Å, order 0.37; summed over that group's 2 donor atoms, 0.74"], "charges_e": ["Rh +0.25"], "dipole_D": 1.22, "symmetry_number": 2}, "AlCl3": {"spin": "singlet", "reacting_bonds": ["Al–Cl 2.07 Å, order 1.27"], "charges_e": ["Al +0.54"], "dipole_D": 0.0, "symmetry_number": 6}, "RhCl(CO)2": {"spin": "singlet", "reacting_bonds": ["Rh–Cl 2.24 Å, order 0.84"], "charges_e": ["Rh +0.27"], "dipole_D": 3.4, "symmetry_number": 1}, "Al(hfac)Cl2": {"spin": "singlet", "reacting_bonds": ["Al–O 1.83 Å, order 0.73; summed over that group's 2 donor atoms, 1.45"], "charges_e": ["Al +0.49"], "dipole_D": 3.91, "symmetry_number": 2}}, "reaction_enthalpy_at_298_K_kJ_mol": {"ωB97M-V": -22.6, "PW6B95-D3(BJ)": -27.8, "PBE0-D3(BJ)": -28.0, "r²SCAN-D4": -25.2, "range": "5.4 kJ/mol, 21% of their mean size", "signs": "agree"}, "of_which_zero_point_kJ_mol": -0.2, "reaction_entropy_at_298_K_J_mol_K": 21.1, "ωB97M-V_reaction_free_energy_at_1_bar_kJ_mol": {"100 °C": -30.3, "200 °C": -32.1, "300 °C": -33.9, "400 °C": -35.6}, "paths": [{"whole_spin": "singlet", "tries": 64, "path": "The lowest found. A lower one may exist.", "stages": [{"saddle_between": "the reactants' complex and an intermediate with both the old and the new bonds, by descents on the potential, whose saddle is like this one", "imaginary_mode_cm-1": "57i", "enthalpy_over_the_free_reactants_at_298_K_kJ_mol": {"ωB97M-V": -82.4, "PW6B95-D3(BJ)": -74.6, "PBE0-D3(BJ)": -71.9, "r²SCAN-D4": -72.7, "range": "10.5 kJ/mol, 14% of their mean size", "signs": "agree"}, "of_which_zero_point_kJ_mol": 2.1, "entropy_at_298_K_J_mol_K": -187.5, "parting": ["Rh–O 2.10 Å, order 0.28; summed over that group's 2 donor atoms, 0.40", "Al–Cl 2.16 Å, order 0.94"], "forming": ["Rh–Cl 2.69 Å, order 0.35", "Al–O 1.85 Å, order 0.57"], "charge_on_the_first_reactants_atoms_e": 0.27, "structure_Å": "Rh 0.00 0.00 0.00; C 1.41 0.48 -1.09; O 2.28 0.76 -1.77; C -0.51 1.79 0.07; O -0.82 2.88 0.12; O 0.64 -2.00 0.01; C 0.83 -2.72 0.99; C 0.62 -2.40 2.38; H 1.08 -3.04 3.12; C -0.19 -1.39 2.79; O -0.89 -0.60 2.02; C -0.31 -1.07 4.29; F -1.55 -0.72 4.62; F 0.50 -0.03 4.56; F 0.06 -2.10 5.06; C 1.42 -4.12 0.70; F 1.62 -4.31 -0.60; F 0.59 -5.07 1.15; F 2.60 -4.25 1.34; Al -2.71 -0.64 1.68; Cl -2.53 -0.80 -0.46; Cl -3.47 1.22 2.24; Cl -3.43 -2.41 2.55"}, {"saddle_between": "an intermediate with both the old and the new bonds and the products' complex, by descents on the potential, whose saddle is like this one", "imaginary_mode_cm-1": "79i", "enthalpy_over_the_free_reactants_at_298_K_kJ_mol": {"ωB97M-V": -91.0, "PW6B95-D3(BJ)": -96.4, "PBE0-D3(BJ)": -85.6, "r²SCAN-D4": -85.8, "range": "10.8 kJ/mol, 12% of their mean size", "signs": "agree"}, "of_which_zero_point_kJ_mol": 2.3, "entropy_at_298_K_J_mol_K": -187.3, "parting": ["Rh–O 2.29 Å, order 0.07", "Al–Cl 2.26 Å, order 0.72"], "forming": ["Rh–Cl 2.39 Å, order 0.50", "Al–O 1.84 Å, order 0.71; summed over that group's 2 donor atoms, 0.99"], "other_bonds_between_the_two": ["Rh–Cl 2.78 Å, order 0.28"], "charge_on_the_first_reactants_atoms_e": 0.2, "structure_Å": "Rh 0.00 0.00 0.00; C 0.92 0.39 1.57; O 1.49 0.61 2.53; C -1.25 1.28 0.43; O -2.04 2.06 0.68; O 1.59 -0.95 -1.35; C 2.78 -0.78 -1.74; C 3.43 -1.61 -2.65; H 4.46 -1.41 -2.96; C 2.74 -2.70 -3.17; O 1.55 -3.03 -2.90; C 3.42 -3.64 -4.18; F 4.67 -3.24 -4.46; F 2.73 -3.66 -5.32; F 3.47 -4.88 -3.69; C 3.51 0.43 -1.12; F 3.59 0.28 0.21; F 2.83 1.56 -1.37; F 4.75 0.57 -1.61; Al 0.17 -2.46 -1.82; Cl 0.26 -2.75 0.32; Cl -1.08 -0.59 -2.05; Cl -1.24 -3.85 -2.57"}], "lowest_complexes_found": [{"what": "the products' complex", "enthalpy_over_the_free_reactants_at_298_K_kJ_mol": {"ωB97M-V": -158.4, "PW6B95-D3(BJ)": -160.7, "PBE0-D3(BJ)": -157.5, "r²SCAN-D4": -150.6, "range": "10.1 kJ/mol, 6% of their mean size", "signs": "agree"}, "entropy_at_298_K_J_mol_K": -170.4, "parting": ["Rh–O 4.66 Å, order 0.00", "Al–Cl 2.31 Å, order 0.64"], "forming": ["Rh–Cl 2.36 Å, order 0.54", "Al–O 1.85 Å, order 0.72; summed over that group's 2 donor atoms, 1.36"], "other_bonds_between_the_two": ["Rh–Cl 2.38 Å, order 0.50"], "charge_on_the_first_reactants_atoms_e": 0.12}, {"what": "an intermediate with both the old and the new bonds", "enthalpy_over_the_free_reactants_at_298_K_kJ_mol": {"ωB97M-V": -110.7, "PW6B95-D3(BJ)": -111.2, "PBE0-D3(BJ)": -104.0, "r²SCAN-D4": -102.7, "range": "8.5 kJ/mol, 8% of their mean size", "signs": "agree"}, "entropy_at_298_K_J_mol_K": -170.5, "parting": ["Rh–O 2.09 Å, order 0.18", "Al–Cl 2.22 Å, order 0.76"], "forming": ["Rh–Cl 2.41 Å, order 0.48", "Al–O 1.79 Å, order 0.77"], "charge_on_the_first_reactants_atoms_e": 0.17}, {"what": "the reactants' complex", "enthalpy_over_the_free_reactants_at_298_K_kJ_mol": {"ωB97M-V": -84.9, "PW6B95-D3(BJ)": -76.1, "PBE0-D3(BJ)": -71.6, "r²SCAN-D4": -71.3, "range": "13.6 kJ/mol, 18% of their mean size", "signs": "agree"}, "entropy_at_298_K_J_mol_K": -170.1, "parting": ["Rh–O 2.10 Å, order 0.30; summed over that group's 2 donor atoms, 0.51", "Al–Cl 2.13 Å, order 1.04"], "forming": ["Rh–Cl 2.96 Å, order 0.19", "Al–O 1.89 Å, order 0.53"], "charge_on_the_first_reactants_atoms_e": 0.31}]}], "rates": {"°C": [100, 200, 300, 400], "log10_rate_constant_cm3_per_molecule_and_s": {"ωB97M-V": [-9.7, -9.6, -9.6, -10.0], "PW6B95-D3(BJ)": [-9.7, -9.6, -9.8, -10.4], "PBE0-D3(BJ)": [-9.7, -9.6, -9.9, -10.6], "r²SCAN-D4": [-9.7, -9.6, -9.9, -10.6], "range": [0.0, 0.0, 0.3, 0.6]}, "ωB97M-V_log10_chance_per_collision": [0.0, 0.0, -0.1, -0.5], "ωB97M-V_limited_at_300_°C_by": "the reactants' meeting, so this is only a ceiling, and the need to line up can make the real rate far lower", "ωB97M-V_tunnelling_factor_at_the_highest_saddle": [1.0, 1.0, 1.0, 1.0]}, "doubts": ["Some of these results are doubtful; see the notes after them."], "notes_on_the_results": {"doubts": ["Its highest saddle lies below the free reactants in electronic energy, where transition-state theory overstates the rate. No barrier was sought on the way into the complex before it.", "At 100 °C and 1 bar a complex's free energy in ωB97M-V is 63 kJ/mol under both the free reactants' and the products'. So once collisions have cooled it the pair can be held there, and the products may come far more slowly than this rate, which counts only free reactants."]}, "run_times": ["search over shapes, conformers and spins, with the learned potential OrbMol-v2, 4 runs (4 to 19 atoms): 13 to 76 s each on 4 vCPUs (AMD EPYC).", "ωB97X-D3(BJ) relaxations and vibrations, and single points in four functionals, in PySCF, 2 runs (17 to 19 atoms): 1,376 to 2,607 s each on 32 vCPUs (AMD EPYC, Intel Xeon).", "ωB97X-D3(BJ) relaxations and vibrations, and single points in four functionals, in PySCF (4 atoms): 68 s on 4 vCPUs (AMD EPYC).", "ωB97X-D3(BJ) relaxations and vibrations, and single points in four functionals, in PySCF (6 atoms): 1,873 s on 16 vCPUs (AMD EPYC).", "search for a reaction's path, with the learned potential OrbMol-v2 (23 atoms): 458 s on 16 vCPUs (Intel Xeon).", "ωB97X-D3(BJ) saddle search and vibrations, and single points in four functionals, in PySCF, 2 runs (23 atoms): 4,897 to 8,329 s each on 32 vCPUs (AMD EPYC).", "ωB97X-D3(BJ) relaxation of a complex, its vibrations, and single points in four functionals, in PySCF, 3 runs (23 atoms): 8,426 to 12,101 s each on 32 vCPUs (AMD EPYC, Intel Xeon)."]}